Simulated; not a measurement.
{"formula": "Zr4Ir3Pd", "space_group": "Pm", "property": "orbital make-up of the electronic states", "method": {"name": "r²SCAN, with Löwdin's projections of the states", "program": "our DFT code", "known_error": "In our tests on 61 crystals, our DFT code and VASP agreed within 0.05 eV on a centre and 1 point on a share nine times in ten, but another choice of orbitals often changes a share by 10 to 60% of itself, and typically moves a centre by 0.1 eV, or by 0.3 for an early metal's d and 0.7 for a metal's p."}, "notes": ["Our DFT code projects the states on free atoms' orbitals, made orthogonal by Löwdin's method, and our own script averages over energy, so counts and shares are approximate.", "A shell's centre is the mean energy of the middle 80% of its filled states, over all its element's atoms, and its marks are the means around their 10% and 90% points. Its count includes its share of the bonds, so a formally empty shell has one too.", "Energies are from the Fermi level, and states are counted down to −12 eV, or −17 for Zr 4d. A shell may have gaps between its marks, so its centre is a mean and needn't be a level. Weight in a distant band can pull a mark far out, and the centre too.", "Densities of states are of both spins, and are converged to about 5%, except beside narrow peaks and in dips. Those at the Fermi level are averaged over about 0.1 eV, so beside a steep edge they take in its tail.", "The rest of the states lies in shells that aren't named, such as most elements' outer s, or in no orbital, as between the atoms. Most metals' empty p shells aren't projected on, so their neighbours' counts and shares take in part of that weight.", "These states are calculated without spin–orbit coupling, which would split Ir 5d."], "structure": {"cell": {"a": 5.405, "b": 4.419, "c": 6.205, "beta": 90.14}, "sites": [["Zr", "1a", 0, 0, 0], ["Zr", "1a", 0.2239, 0, 0.4822], ["Zr", "1b", 0.5059, 0.5, 0.8442], ["Zr", "1b", 0.7177, 0.5, 0.3403], ["Ir", "1a", 0.5322, 0, 0.1153], ["Ir", "1a", 0.6961, 0, 0.6251], ["Ir", "1b", 0.1936, 0.5, 0.2114], ["Pd", "1b", 0.0242, 0.5, 0.7118]], "relaxed_in": "r²SCAN", "starting_structure": "a guess, made by putting other elements into another crystal's structure, and relaxing or resizing it with learned potentials"}, "values": {"filled_shells": {"Zr 4d": {"electrons_per_atom": 2.9, "centre_eV": -2.75, "lower_mark_eV": -5.0, "upper_mark_eV": -0.4}, "Ir 5d": {"electrons_per_atom": 8.0, "centre_eV": -3.09, "lower_mark_eV": -4.7, "upper_mark_eV": -1.6}, "Pd 4d": {"electrons_per_atom": 9.2, "centre_eV": -3.9, "lower_mark_eV": -5.0, "upper_mark_eV": -2.3}}, "states_at_the_fermi_level_per_eV_per_atom": 0.74, "mean_states_per_eV_per_atom_in_ranges_from_the_fermi_level": {"−1.5 to 0 eV": 0.57, "−0.3 to 0 eV": 0.56, "0 to 0.3 eV": 0.8, "0 to 1.5 eV": 0.65}, "shares_at_the_fermi_level_percent": {"Zr 4d": 62, "Ir 5d": 14, "Pd 4d": 3, "the rest": 20}, "states_at_the_fermi_level_per_eV_per_atom_of_its_element": {"Zr 4d": 0.93, "Ir 5d": 0.29, "Pd 4d": 0.18}}, "ground_state": {"method": "r²SCAN", "program": "our DFT code", "energy_above_hull_meV_per_atom": 4, "magnetic_order": "none"}, "notes_on_the_results": {"notes": ["Within 1.5 eV of the Fermi level the density of states, per eV and atom and averaged over about 0.1 eV, is highest (0.84) at +0.05 eV. Within 1.5 eV of the Fermi level it is lowest (0.51) at −0.20 eV."]}, "run_times": {"this_property": ["Our DFT code, r²SCAN single point with density of states (8 atoms, 336 k-points, 1,980-point k-mesh for the density of states): 54 s on 16 vCPUs (AMD EPYC)."]}}